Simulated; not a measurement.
{"title": "P dissolved in IrSi, between its sites and at its vacancies", "series": ["Light impurities in IrSi, at Ir vacancies", "Light impurities in IrSi, at Si vacancies", "Light impurities in IrSi, between the sites", "P in silicides, at vacancies", "P in silicides, between the sites"], "method": "Plane-wave PAW DFT in VASP 6.6.1, in a neutral periodic cell of the ideal crystal, of fixed size, with no spin–orbit coupling. The supercells have no spin, though PBEsol tested the guest's main structures for a moment. The learned potentials PET-OMat-S 1.0 and PET-MAD-S 1.6 proposed structures and shaped the optimiser's steps, and give none of the values. r²SCAN relaxed them with quicker settings: a coarse 2×2×2 k-mesh, a smearing of 0.2 eV, a cutoff of 400 eV, and softer PAW datasets, some with fewer semicore shells. Those also gave the guest's force constants, by central differences with the host held still. Its final energies are single points at 500 eV, with the recommended or harder datasets, on a 5×5×5 mesh in the coarse mesh's density (Harris's energy), extrapolated from a smearing of 0.1 eV to none. For those each structure was given any symmetry that it had within 0.1 Å, and stretched to those datasets' lattice, which was relaxed at 800 eV. r²SCAN+rVV10, PBEsol and RPBE gave single points at those structures on the coarse mesh, stretched to each one's own lattice (for r²SCAN+rVV10 only to first order, by the pressure), and take r²SCAN's correction for the mesh and its force constants. Each relaxed its own gases and elements.", "search": "Each potential relaxed the guest from starts all over the crystal and within 2.8 Å of each vacancy, and shook the lowest forms. Forms with a neighbour of another element in the vacancy, and the guest at that neighbour's site, were also sought. r²SCAN screened the unlike low ones by single points, and relaxed the likeliest. A lower form can be missed, and the guest meets no other defect or guest. Twenty random cases were searched again, harder and from another seed but with the same potentials. They gave no lower interstitial, and one trap that was 0.04 eV lower. ", "definitions": "A solution energy is that of putting one guest atom in the crystal, in the lowest form found, and is positive where that costs energy. It's static unless it has the zero-point energies, of the guest and the gas alone. At a vacancy the guest may take the empty site or lie beside it, and the removed atom joins its own pure element (face-centred cubic Ir; diamond-cubic Si), so those energies are lower in a crystal that is poor in that element, and the sites are not for one equilibrium. A binding energy is that gained when an interstitial guest meets a vacancy that is already there. A solubility is the guests per host atom in equilibrium with 1 bar of each named gas, for an ideal gas and guests that don't meet. Above about −2 it only says how far the guest's activity must fall for the solution to be dilute, and any compound that the guest forms with the host would cap it. Values at a temperature count the guest's own harmonic vibrations and its equivalent places, but not the host's vibrations, expansion, melting or changes of phase, which can be worth a decade or two. A relaxation volume is the defect's swelling of the crystal at a fixed shape: the rise in the cell's pressure times its volume, over the bulk modulus for an even scaling of the perfect crystal. A free crystal's can differ much where the crystal is anisotropic or its atoms shift under pressure, and a small one even in sign. The strain energy is roughly what the even swelling would release, and hasn't been taken off.", "known_errors": "We found no sound measurement for this sort of guest and host, so these values are unchecked. In tests, a still finer mesh moved solution and binding energies by up to 0.07 eV (6%) in eight cases, harder datasets at 600 eV by up to 0.04 eV (1%) in six, and a self-consistent density moved five solution energies by up to 0.03 eV (1%). Seventeen metals' vacancies were within 3% of a second program's. The fine mesh's own correction can be 0.6 eV (20 to 60%), so the other methods, which borrow it, aren't wholly independent. The cell's size wasn't tested. Relaxation volumes come from the coarse mesh, and were up to 12% off for five interstitials, and probably about 20% for copper's vacancy, though one doubtful test gave 50%.", "doubts": ["Some of these results are doubtful; see the notes after them."], "host": {"name": "IrSi", "structure": "MnP type", "space_group": "Pnma (62)", "r²SCAN lattice constants, Å": [5.548, 3.262, 6.273], "r²SCAN bulk modulus, under a uniform stretch with no relaxation, GPa": 263, "supercell": "96 sites, about 12 Å or more from their images", "formation energy, eV per atom": {"r²SCAN": -0.74, "r²SCAN+rVV10": -0.74, "PBEsol": -0.74, "RPBE": -0.68}, "r²SCAN mean Bader charges, e": {"Ir": -1.24, "Si": 1.24}}, "forms": {"as an interstitial": {"solution energy, eV": {"from P₂ gas": {"static": {"r²SCAN": 1.02, "r²SCAN+rVV10": 0.86, "PBEsol": 0.95, "RPBE": 1.31}, "with zero-point energies": {"r²SCAN": 1.06, "r²SCAN+rVV10": 0.91, "PBEsol": 0.99, "RPBE": 1.35}}, "from PH₃, leaving H₂": {"static": {"r²SCAN": 1.99, "r²SCAN+rVV10": 1.84, "PBEsol": 2.02, "RPBE": 2.11}, "with zero-point energies": {"r²SCAN": 1.82, "r²SCAN+rVV10": 1.67, "PBEsol": 1.85, "RPBE": 1.95}}}, "agreement": "r²SCAN, r²SCAN+rVV10, PBEsol and RPBE put the static solution energy from P₂ gas from 0.86 to 1.31 eV, a spread of 44% of r²SCAN's value.", "log₁₀ of the solubility in this form": {"under P₂": {"100 °C": {"r²SCAN": -18.9, "r²SCAN+rVV10": -16.9, "PBEsol": -18.1, "RPBE": -22.9}, "400 °C": {"r²SCAN": -12.5, "r²SCAN+rVV10": -11.4, "PBEsol": -12.1, "RPBE": -14.7}, "800 °C": {"r²SCAN": -9.5, "r²SCAN+rVV10": -8.8, "PBEsol": -9.2, "RPBE": -10.8}}, "under PH₃ and H₂": {"100 °C": {"r²SCAN": -25.2, "r²SCAN+rVV10": -23.3, "PBEsol": -25.8, "RPBE": -27.1}, "400 °C": {"r²SCAN": -13.6, "r²SCAN+rVV10": -12.5, "PBEsol": -13.9, "RPBE": -14.6}, "800 °C": {"r²SCAN": -8.0, "r²SCAN+rVV10": -7.3, "PBEsol": -8.3, "RPBE": -8.7}}}, "r²SCAN's lowest form": {"form": "The guest is on a site of Si, 0.09 Å from its centre. An atom of Si (4.0 Å from the guest) lies off the sites, or shares one.", "guest's nearest atoms' distances, Å": {"Ir": [2.31, 2.35, 2.38, 2.46, 2.5, 2.52], "Si": [2.68, 2.76]}, "guest's Bader charge, e": 0.1, "guest's Bader volume, Å³": 12.0, "quanta of the guest's vibrations, meV": [38, 44, 51], "relaxation volume, Å³": 13.8, "strain energy of the fixed cell, eV": 0.12, "atoms around the guest (x y z from it, Å)": "Ir 0.99 -1.51 1.45; Ir 0.99 1.58 1.43; Ir -1.74 -0.03 -1.63; Ir 1.00 -0.19 -2.24; Ir -1.76 1.52 0.90; Ir -1.77 -1.53 0.95; Si 2.08 1.39 -0.97; Si 2.05 -1.71 -0.71; Si 0.03 -3.28 0.14; Si -0.29 3.34 0.24"}, "other low forms": [{"static energy over that form, eV": {"r²SCAN": 0.04, "r²SCAN+rVV10": 0.06, "PBEsol": 0.11, "RPBE": 0.05}, "in r²SCAN": {"form": "The guest is on a site of Si, 0.14 Å from its centre. An atom of Si (3.5 Å from the guest) lies off the sites, or shares one.", "guest's nearest atoms' distances, Å": {"Ir": [2.31, 2.31, 2.38, 2.4, 2.76, 2.76], "Si": [2.67, 2.67]}, "guest's Bader charge, e": 0.1, "guest's Bader volume, Å³": 12.6, "quanta of the guest's vibrations, meV": [35, 45, 50], "relaxation volume, Å³": 14.7, "strain energy of the fixed cell, eV": 0.13, "atoms around the guest (x y z from it, Å)": "Ir 0.82 1.64 -1.42; Ir 0.82 -1.64 -1.42; Ir -1.79 0.00 1.58; Ir 0.92 0.00 2.22; Si 1.91 1.68 0.83; Si 1.91 -1.68 0.83; Ir -1.95 1.70 -0.96; Ir -1.95 -1.70 -0.96; Si -0.12 3.30 -0.01; Si -0.12 -3.30 -0.01"}}, {"static energy over that form, eV": {"r²SCAN": 0.13, "r²SCAN+rVV10": 0.13, "PBEsol": 0.13, "RPBE": 0.11}, "in r²SCAN": {"form": "The guest is on a site of Si, 0.06 Å from its centre. An atom of Si (4.3 Å from the guest) lies off the sites, or shares one.", "guest's nearest atoms' distances, Å": {"Ir": [2.35, 2.37, 2.42, 2.46, 2.5, 2.52], "Si": [2.65, 2.8]}, "guest's Bader charge, e": 0.09, "guest's Bader volume, Å³": 12.3, "quanta of the guest's vibrations, meV": [36, 44, 46], "relaxation volume, Å³": 13.9, "strain energy of the fixed cell, eV": 0.12, "atoms around the guest (x y z from it, Å)": "Ir 1.02 -1.60 1.39; Ir 0.96 1.61 1.45; Ir -1.69 -0.03 -1.73; Ir 1.07 -0.02 -2.21; Ir -1.73 -1.60 0.83; Ir -1.77 1.57 0.85; Si 1.92 1.70 -0.69; Si 2.07 -1.68 -0.83; Si 0.04 -3.24 -0.07; Si -0.02 3.32 0.03"}}]}, "at the Ir vacancy": {"lone vacancy's formation energy, eV": {"r²SCAN": 1.85, "r²SCAN+rVV10": 1.92, "PBEsol": 1.81, "RPBE": 1.68}, "solution energy, with the making of the vacancy, eV": {"from P₂ gas": {"static": {"r²SCAN": 1.0, "r²SCAN+rVV10": 0.84, "PBEsol": 0.83, "RPBE": 1.2}, "with zero-point energies": {"r²SCAN": 1.05, "r²SCAN+rVV10": 0.88, "PBEsol": 0.87, "RPBE": 1.24}}, "from PH₃, leaving H₂": {"static": {"r²SCAN": 1.98, "r²SCAN+rVV10": 1.82, "PBEsol": 1.9, "RPBE": 2.01}, "with zero-point energies": {"r²SCAN": 1.8, "r²SCAN+rVV10": 1.64, "PBEsol": 1.73, "RPBE": 1.85}}}, "binding energy, eV": {"static": {"r²SCAN": 1.87, "r²SCAN+rVV10": 1.94, "PBEsol": 1.93, "RPBE": 1.79}, "with zero-point energies": {"r²SCAN": 1.87, "r²SCAN+rVV10": 1.94, "PBEsol": 1.93, "RPBE": 1.79}}, "agreement": "r²SCAN, r²SCAN+rVV10, PBEsol and RPBE put the static binding energy from 1.79 to 1.94 eV, a spread of 8% of r²SCAN's value.", "log₁₀ of the vacancies per host atom that would trap half of the guests": {"100 °C": {"r²SCAN": -25.2, "r²SCAN+rVV10": -26.2, "PBEsol": -26.1, "RPBE": -24.1}, "400 °C": {"r²SCAN": -13.8, "r²SCAN+rVV10": -14.4, "PBEsol": -14.4, "RPBE": -13.2}, "800 °C": {"r²SCAN": -8.6, "r²SCAN+rVV10": -8.9, "PBEsol": -8.9, "RPBE": -8.2}}, "in r²SCAN": {"form": "The guest is on a site of Si, 0.37 Å from its centre. An atom of Si (3.2 Å from the guest) stands on a site of Ir.", "guest's nearest atoms' distances, Å": {"Ir": [2.3, 2.3, 2.32, 2.37, 2.37]}, "guest's Bader charge, e": 0.22, "guest's Bader volume, Å³": 12.5, "quanta of the guest's vibrations, meV": [33, 50, 51], "relaxation volume, Å³": 4.2, "strain energy of the fixed cell, eV": 0.01, "atoms around the guest (x y z from it, Å)": "Ir -1.21 1.63 1.07; Ir -1.21 -1.63 1.07; Ir 1.14 0.00 -2.02; Ir 1.55 1.71 0.58; Ir 1.55 -1.71 0.58; Si -2.30 1.78 -1.09; Si -2.30 -1.78 -1.09; Si -1.22 0.00 -2.96; Si 2.61 0.00 1.98; Si -0.23 3.30 -0.32; Si -0.23 -3.30 -0.32; Si 0.54 1.63 2.85; Si 0.54 -1.63 2.85"}}, "at the Si vacancy": {"lone vacancy's formation energy, eV": {"r²SCAN": 3.52, "r²SCAN+rVV10": 3.64, "PBEsol": 3.63, "RPBE": 3.22}, "solution energy, with the making of the vacancy, eV": {"from P₂ gas": {"static": {"r²SCAN": -0.65, "r²SCAN+rVV10": -0.82, "PBEsol": -0.79, "RPBE": -0.3}, "with zero-point energies": {"r²SCAN": -0.61, "r²SCAN+rVV10": -0.78, "PBEsol": -0.75, "RPBE": -0.26}}, "from PH₃, leaving H₂": {"static": {"r²SCAN": 0.32, "r²SCAN+rVV10": 0.16, "PBEsol": 0.28, "RPBE": 0.51}, "with zero-point energies": {"r²SCAN": 0.14, "r²SCAN+rVV10": -0.02, "PBEsol": 0.11, "RPBE": 0.34}}}, "binding energy, eV": {"static": {"r²SCAN": 5.19, "r²SCAN+rVV10": 5.33, "PBEsol": 5.37, "RPBE": 4.82}, "with zero-point energies": {"r²SCAN": 5.19, "r²SCAN+rVV10": 5.33, "PBEsol": 5.37, "RPBE": 4.83}}, "agreement": "r²SCAN, r²SCAN+rVV10, PBEsol and RPBE put the static binding energy from 4.82 to 5.37 eV, a spread of 11% of r²SCAN's value.", "log₁₀ of the vacancies per host atom that would trap half of the guests": {"100 °C": {"r²SCAN": -70.0, "r²SCAN+rVV10": -72.0, "PBEsol": -72.6, "RPBE": -65.2}, "400 °C": {"r²SCAN": -38.7, "r²SCAN+rVV10": -39.8, "PBEsol": -40.2, "RPBE": -36.0}, "800 °C": {"r²SCAN": -24.2, "r²SCAN+rVV10": -24.9, "PBEsol": -25.1, "RPBE": -22.5}}, "in r²SCAN": {"form": "The guest is on a site of Si, 0.01 Å from its centre.", "guest's nearest atoms' distances, Å": {"Ir": [2.35, 2.35, 2.41, 2.43, 2.53, 2.53], "Si": [2.75, 2.75]}, "guest's Bader charge, e": 0.11, "guest's Bader volume, Å³": 12.2, "quanta of the guest's vibrations, meV": [37, 43, 46], "relaxation volume, Å³": 0.0, "strain energy of the fixed cell, eV": 0.0, "atoms around the guest (x y z from it, Å)": "Ir -0.98 1.60 1.41; Ir -0.98 -1.60 1.41; Ir -0.99 0.00 -2.20; Ir 1.77 0.00 -1.68; Ir 1.77 -1.57 0.89; Ir 1.77 1.57 0.89; Si -2.03 -1.67 -0.82; Si -2.03 1.67 -0.82; Si 0.01 -3.30 0.02; Si 0.01 3.30 0.02"}}}, "notes_on_the_results": {"doubts": ["In the lowest interstitial at least one of the host's atoms has left its own site, which may take a high barrier. The values assume that such an atom stays near, though it may go off altogether and leave the guest with a vacancy. By the quicker settings, the guest in the undisturbed crystal lies about 0.9 eV higher, and would have a higher solution energy, a stronger binding to vacancies and perhaps a lower barrier, by up to that much."]}, "run_times": ["a perfect crystal, relaxed in r²SCAN in VASP, 4 runs (1 to 8 atoms): 74 to 867 s each on 32 vCPUs (AMD EPYC, Intel Xeon).", "a perfect crystal, relaxed in PBEsol in VASP, 3 runs (1 to 8 atoms): 35 to 683 s each on 32 vCPUs (AMD EPYC).", "a perfect crystal, relaxed in RPBE in VASP, 3 runs (1 to 8 atoms): 33 to 605 s each on 32 vCPUs (AMD EPYC, Intel Xeon).", "a perfect crystal, relaxed in r²SCAN+rVV10 in VASP, 3 runs (1 to 8 atoms): 77 to 1,125 s each on 32 vCPUs (AMD EPYC).", "a reference gas, relaxed in r²SCAN in VASP, with its vibrations, 3 runs (2 to 4 atoms): 186 to 377 s each on 16 vCPUs (AMD EPYC).", "a reference gas, relaxed in PBEsol in VASP, with its vibrations, 3 runs (2 to 4 atoms): 65 to 195 s each on 16 vCPUs (AMD EPYC, Intel Xeon).", "a reference gas, relaxed in RPBE in VASP, with its vibrations, 3 runs (2 to 4 atoms): 90 to 153 s each on 16 vCPUs (AMD EPYC).", "a reference gas, relaxed in r²SCAN+rVV10 in VASP, with its vibrations, 3 runs (2 to 4 atoms): 446 to 859 s each on 16 vCPUs (AMD EPYC).", "single points in r²SCAN and r²SCAN+rVV10 in VASP, with Bader charges by critic2, and r²SCAN's levels on the fine mesh, 14 runs (95 to 97 atoms): 1,524 to 6,933 s each on 32 vCPUs (AMD EPYC, Intel Xeon).", "a PBEsol single point in VASP, on the coarse mesh, 14 runs (95 to 97 atoms): 359 to 504 s each on 16 vCPUs (AMD EPYC, Intel Xeon).", "a RPBE single point in VASP, on the coarse mesh, 14 runs (95 to 97 atoms): 350 to 1,002 s each on 16 vCPUs (AMD EPYC, Intel Xeon).", "a search for forms and paths with the learned potential PET-OMat-S 1.0, which only proposes structures (97 atoms): 767 s on 8 vCPUs (Intel Xeon).", "a search for forms and paths with the learned potential PET-MAD-S 1.6, which only proposes structures (97 atoms): 1,889 s on 8 vCPUs (AMD EPYC).", "the choice of the next runs, with any further paths from the learned potential PET-OMat-S 1.0, 19 runs: 3 to 141 s each on 4 vCPUs (AMD EPYC, Intel Xeon).", "a r²SCAN single point in VASP, to screen a proposed structure, 113 runs (95 to 97 atoms): 233 to 1,069 s each on 16 vCPUs (AMD EPYC, Intel Xeon).", "a r²SCAN relaxation in VASP, with the guest's force constants, 20 runs (96 to 97 atoms): 1,143 to 3,040 s each on 32 vCPUs (AMD EPYC, Intel Xeon).", "a r²SCAN search for a saddle in VASP, with the guest's force constants and a descent to its ends, 17 runs (97 atoms): 770 to 5,495 s each on 32 vCPUs (AMD EPYC, Intel Xeon).", "a r²SCAN search for a saddle in VASP, from an elastic band, with the guest's force constants and a descent to its ends, 4 runs (97 atoms): 1,753 to 6,611 s each on 32 vCPUs (AMD EPYC, Intel Xeon).", "PBEsol single points in VASP, with and without spin, 4 runs (96 to 97 atoms): 821 to 1,575 s each on 16 vCPUs (AMD EPYC, Intel Xeon).", "a search for single sites' forms with the learned potential PET-MAD-S 1.6, which only proposes structures, 2 runs (95 atoms): 668 to 902 s each on 4 vCPUs (AMD EPYC).", "a search for single sites' forms with the learned potential PET-OMat-S 1.0, which only proposes structures, 2 runs (95 atoms): 677 to 725 s each on 4 vCPUs (AMD EPYC).", "a r²SCAN relaxation in VASP, 2 runs (95 atoms): 833 to 887 s each on 32 vCPUs (AMD EPYC, Intel Xeon).", "a search for the guest's forms at a vacancy with the learned potential PET-OMat-S 1.0, which only proposes structures, 4 runs (96 atoms): 130 to 294 s each on 8 vCPUs (AMD EPYC).", "a search for the guest's forms at a vacancy with the learned potential PET-MAD-S 1.6, which only proposes structures, 2 runs (96 atoms): 184 to 267 s each on 8 vCPUs (AMD EPYC, Intel Xeon)."]}